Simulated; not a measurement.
{"reaction": "W(CO)5 + CH3OH → WH(CH3O)(CO)5", "what": "Oxidative addition in the gas: the metal inserts into the O–H bond of CH3OH.", "about": "One reaction of two uncharged molecules in the gas. The first is a precursor for atomic layer or chemical vapour deposition, a fragment of one or the product of its earlier exchanges, and the other a co-reactant, etchant, by-product or radical that it may meet. Such reactions run where doses overlap, and are only analogues of those on a surface. The reaction was listed by rule, so the same pair may react faster in another way, and its molecules may never have been made. Each is taken as a monomer, though some, such as BH3 and many of Al's, dimerise. Formulas show which atoms are joined, and no multiple bonds.", "method": {"program": "PySCF 2.15.1, in Gaussian basis sets with density fitting. Elements beyond Kr have scalar-relativistic core potentials, and lighter ones no relativity.", "search": "The learned potential OrbMol-v2 searched each molecule's shapes, conformers and spins. It sought the path from random guesses with the bonds half made, and by drawing the free molecules together, and followed each saddle down on both sides. Isomers of one complex are taken to interconvert freely.", "structures": "The lowest few forms of each molecule and the lowest path's saddles were relaxed in ωB97X-D3(BJ), in def2-TZVP with def2-SVP on C and H. So were that path's intermediates, and the reactants' complex and the deepest one where the potential binds them by over 34 kJ/mol, in one whole spin. That functional also gave the harmonic vibrations (by finite differences), the dipoles, the Mayer bond orders and the Hirshfeld charges, whose free atoms are spherical, spin-restricted Hartree–Fock ones.", "energies": "Single points on those structures in def2-TZVPD, with no counterpoise correction. ωB97M-V is the main method, and each molecule has the spin that is lowest in it. Open shells are unrestricted, and so is a singlet saddle, pair's complex or molecule with a partly filled d shell, where ωB97X-D3(BJ) finds that lower. Those states were tested for stability only in that functional, from which the others start. The d⁰ molecules of Cr, Ru and Os were tested too, unless a doubt says otherwise, but are taken as open shells only where all four functionals prefer that by 8 kJ/mol or more, since exact exchange favours it. Other singlet molecules are restricted and untested. r²SCAN has no exact exchange, and usually puts barriers too low. Spin–orbit coupling is left out, but for the levels of free O, OH and halogen atoms, which are from separate first-order PBE0 runs in our DFT code.", "thermal_terms": "Ideal gases at 1 bar, of rigid rotors with unscaled harmonic vibrations, each in one conformer. The entropy of modes under about 100 cm⁻¹ is damped by Grimme's formula. All the methods share these terms.", "rates": "Transition-state theory from the free reactants over each saddle, with Eckart's tunnelling. That is in series with their meeting, as hard spheres 5 Å across, and with the products' parting, by detailed balance with such a meeting (or for a single product, with its falling apart at kT/h). They're forward rates, in the limit of high pressure, with any complex in a steady state. An error of 10 kJ/mol changes one eightfold at 300 °C. The shared entropies' error can be tenfold too, and isn't in the spread."}, "known_errors": ["Against measurements on small molecules, ωB97M-V missed three of our five marks. Its reaction enthalpies are off by 7 kJ/mol on average (8%) in 27 cases with no transition metal, which passed, and by 20 (24%) in 14 with one, which missed. Its 16 rates of abstraction are off threefold on average, which passed. Its 12 other rates are off twentyfold, and their changes between like cases by 106%, which missed. The worst are its only two of transition metals: Ti(NMe2)4 with NH3 is ten million times too slow, for no known reason, and Fe(CO)4 with H2, which changes spin, 20,000 times too fast. Its 20 activation energies are off by 7 kJ/mol (42%), which missed. In that order CCSD(T), which lacks that Ti case, is off by 6%, 16%, elevenfold, eightfold and 21%. Four more cases have no calculated rate. Nearly all the rates are of silanes and germanes, and none is of Mo, W, Ru, Rh or Ir, nor of an exchange between centres, a silylation, an addition to an oxo or a transfer of O.", "In 47 random cases with a rate, most of them small, a separate search from other random starts gave one over ten times higher in 1 (2%), by 300,000 times, and over ten times lower in 2.", "DFT refines only the potential's lowest saddle for a stage, unless that fails. "], "molecules": {"W(CO)5": {"spin": "singlet", "charges_e": ["W +0.13"], "dipole_D": 3.02, "symmetry_number": 4}, "CH3OH": {"spin": "singlet", "reacting_bonds": ["O–H 0.96 Å, order 0.98"], "charges_e": ["O -0.26"], "dipole_D": 1.78, "symmetry_number": 1}, "WH(CH3O)(CO)5": {"search": "This form is from a further search, which made its ligands change places. It's 25 kJ/mol under the first search's in ωB97M-V, from which the path was sought.", "spin": "singlet", "reacting_bonds": ["W–O 2.05 Å, order 0.77", "W–H 1.75 Å, order 0.65"], "charges_e": ["W +0.14"], "dipole_D": 0.46, "symmetry_number": 1}}, "the_parted_bond_in_the_product": "O–H 3.63 Å, order 0.03", "reaction_enthalpy_at_298_K_kJ_mol": {"ωB97M-V": -42.0, "PW6B95-D3(BJ)": -16.0, "PBE0-D3(BJ)": -13.2, "r²SCAN-D4": -19.1, "range": "28.8 kJ/mol, 128% of their mean size", "signs": "agree"}, "of_which_zero_point_kJ_mol": -6.7, "reaction_entropy_at_298_K_J_mol_K": -150.4, "ωB97M-V_reaction_free_energy_at_1_bar_kJ_mol": {"100 °C": 14.5, "200 °C": 29.9, "300 °C": 45.0, "400 °C": 60.0}, "paths": [{"whole_spin": "singlet", "tries": 192, "path": "The lowest found. A lower one may exist.", "stages": [{"imaginary_mode_cm-1": "1188i", "enthalpy_over_the_free_reactants_at_298_K_kJ_mol": {"ωB97M-V": 66.5, "PW6B95-D3(BJ)": 78.7, "PBE0-D3(BJ)": 76.5, "r²SCAN-D4": 62.2, "range": "16.5 kJ/mol, 23% of their mean size", "signs": "agree"}, "of_which_zero_point_kJ_mol": -10.7, "entropy_at_298_K_J_mol_K": -152.0, "parting": ["O–H 1.56 Å, order 0.20"], "forming": ["W–O 2.18 Å, order 0.54", "W–H 1.74 Å, order 0.53"], "other_bonds_between_the_two": ["C–H 1.80 Å, order 0.16"], "charge_on_the_first_reactants_atoms_e": 0.16, "structure_Å": "W 0.00 0.00 0.00; C -0.51 1.62 -1.05; O -0.80 2.56 -1.66; C -1.88 -0.77 -0.34; O -2.91 -1.19 -0.58; C 0.62 -0.70 -1.82; O 0.95 -1.08 -2.85; C 1.83 0.90 0.41; O 2.82 1.42 0.61; C 0.65 -1.87 0.88; O 0.99 -2.85 1.33; C -1.64 0.10 2.64; H -1.62 -1.01 2.73; H -1.72 0.52 3.66; H -2.56 0.37 2.10; O -0.48 0.60 2.04; H -0.76 1.38 0.72"}], "lowest_complexes_found": [{"what": "the reactants' complex", "enthalpy_over_the_free_reactants_at_298_K_kJ_mol": {"ωB97M-V": -98.8, "PW6B95-D3(BJ)": -96.2, "PBE0-D3(BJ)": -97.4, "r²SCAN-D4": -102.2, "range": "6.0 kJ/mol, 6% of their mean size", "signs": "agree"}, "entropy_at_298_K_J_mol_K": -145.2, "parting": ["O–H 0.96 Å, order 0.95"], "forming": ["W–O 2.33 Å, order 0.25", "W–H 2.82 Å, order 0.00"], "charge_on_the_first_reactants_atoms_e": -0.23}]}], "rates": {"°C": [100, 200, 300, 400], "log10_rate_constant_cm3_per_molecule_and_s": {"ωB97M-V": [-23.3, -21.3, -20.0, -19.0], "PW6B95-D3(BJ)": [-25.0, -22.7, -21.1, -20.0], "PBE0-D3(BJ)": [-24.7, -22.4, -20.9, -19.8], "r²SCAN-D4": [-22.7, -20.9, -19.6, -18.7], "range": [2.3, 1.8, 1.5, 1.3]}, "ωB97M-V_log10_chance_per_collision": [-13.9, -12.0, -10.7, -9.8], "ωB97M-V_limited_at_300_°C_by": "a saddle", "ωB97M-V_tunnelling_factor_at_the_highest_saddle": [2.8, 1.8, 1.5, 1.3]}, "doubts": ["A single product has to lose its energy in collisions, so at a reactor's low pressure the rate can be far lower, or the product may fall apart in another way.", "Some of these results are doubtful; see the notes after them."], "notes_on_the_results": {"doubts": ["The product's values are for its lowest isomer, whose new ligands are 146° apart. The path may end in a higher isomer that has them side by side, and no way between the two was sought."]}, "run_times": ["search over shapes, conformers and spins, with the learned potential OrbMol-v2, 3 runs (6 to 17 atoms): 12 to 74 s each on 4 vCPUs (AMD EPYC, Intel Xeon).", "ωB97X-D3(BJ) relaxations and vibrations, and single points in four functionals, in PySCF (11 atoms): 1,196 s on 8 vCPUs (AMD EPYC).", "ωB97X-D3(BJ) relaxations and vibrations, and single points in four functionals, in PySCF (6 atoms): 31 s on 4 vCPUs (AMD EPYC).", "ωB97X-D3(BJ) relaxations and vibrations, and single points in four functionals, in PySCF, 2 runs (17 atoms): 2,512 to 5,944 s each on 16 vCPUs (AMD EPYC).", "search for a reaction's path, with the learned potential OrbMol-v2, 3 runs (17 atoms): 422 to 470 s each on 16 vCPUs (AMD EPYC).", "ωB97X-D3(BJ) saddle search and vibrations, and single points in four functionals, in PySCF (17 atoms): 1,812 s on 16 vCPUs (AMD EPYC).", "ωB97X-D3(BJ) relaxation of a complex, its vibrations, and single points in four functionals, in PySCF (17 atoms): 2,670 s on 16 vCPUs (AMD EPYC).", "search for forms with the ligands in other places, with the learned potential OrbMol-v2 (17 atoms): 58 s on 4 vCPUs (Intel Xeon)."]}